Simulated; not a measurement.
{"subject": "Diffusion of Si along the Σ13 (431)[-111] symmetric tilt boundary of Mo (bcc)", "series": ["Solutes and the host's own atoms diffusing along the Σ13 (431)[-111] symmetric tilt boundary of Mo (bcc), in which the moving element changes", "Diffusion of Si along grain boundaries of Mo (bcc), in which the boundary changes", "Diffusion of Si along the Σ13 (431)[-111] symmetric tilt boundary of metals, in which the host changes"], "method": "Plane-wave PAW r²SCAN, at a cutoff of 450 eV, with no spin–orbit coupling, zero-point energy, tunnelling or entropy. The periodic cell has 160 sites and one defect, 10.3 Å from its images. Its size is fixed, as are the atoms at its second boundary, 12.6 Å away. The perfect crystal's cell has 128 sites, and meshes that are about as dense. A learned potential proposed the defect's forms and the hops between them, some of several atoms at once, within about 4.5 Å of the boundary. An optimiser of ours then relaxed on r²SCAN's forces the forms that might be lowest, and the forms and saddles of the lowest routes, aiming at 0.03 eV/Å, on 4 k-points and with a Gaussian smearing of 0.25 eV. Those runs had no spin. It passed by those of the host's hops that the potential, corrected by the case's DFT results, put about 0.3 eV or more under their route's top. For some lesser hop it found only a path that stays under the route's top, and no saddle. Hops in which atoms pass from site to site in a ring round the cell were left out. Each relaxed hop was traced from end to end, in steps that move no atom by more than about 1 Å, so a short one may have no points but its ends and its top. No frequencies were calculated. Each energy is a single point on 24 k-points, with a search for lower electronic states, extrapolated from a smearing of 0.15 eV. There the program solves a few k-points and interpolates to the rest, and the search's trials take a coarser mesh. The other methods are such single points on r²SCAN's deciding structures, on 24 k-points, scaled to their own volume of Mo: PBEsol (300 eV, lengths × 0.9932) and RPBE (300 eV, lengths × 1.008). Lengths, charges and moments are r²SCAN's. A route is a chain of hops that carries Si on without end, at least partly along the named direction, and its migration barrier is its highest point over that defect's lowest form. A guest and its vacancy or extra atom travel together, within about half the cell's width, so routes on which they part are left out. Each activation energy counts from the lowest state in its own cell, so where the boundary binds the mover it can have a higher one than the crystal and still carry more. An activation energy adds the cost of forming that defect from the lowest state of Si in the same cell, with the host's atoms taken from or given to the perfect crystal.", "known_errors": "In random cases without a gap, a second search, twice as hard and on another potential, changed the easiest direction's value by 0.03 eV on average (2% of the mean value), and by over 0.1 eV in 4 of 32, and the other direction's by 0.02 eV on average (1% of the mean value), and by over 0.1 eV in 3 of 32. In tests, mostly of metals' grain boundaries, a new search in a cell of about twice the area changed the easiest direction's value by 0.15 eV on average (8% of the mean value), and by over 0.1 eV in 7 of 12, and the other direction's by 0.13 eV on average (6% of the mean value), and by over 0.1 eV in 3 of 11. One ordered boundary or interface at 0 K isn't a real one, which is more disordered and has many routes.", "lab_check": "This sort missed its lab check, of activation energies in metals. Differences between guests in one metal were off by 0.41 eV, or 148% of their measured size. Differences between metals' self-diffusion were off by 0.50 eV, or 54% of their measured size. Most guests' measurements are of the triple product, which includes segregation, and were compared with the route's top over the guest in the perfect crystal. The median of three of our higher-energy boundaries stood for a polycrystal. Each was taken in its easiest direction, though a real polycrystal needs the harder ones too.", "clean_boundary": {"method": "r²SCAN", "crystal": "bcc", "sigma": 13, "disorientation_deg": 27.8, "energy_J_m2": 1.931, "excess_volume_A": 0.25, "work_of_separation_J_m2": 4.53, "roomiest_hole_radius_A": 2.06, "roomiest_hole_radius_in_the_bulk_A": 1.76, "repeat_in_coincidence_cells": 1, "found_by": "A search of 2,399 trials on interatomic potentials, ranked by the learned PET-MAD, varied the grains' slide, the boundary's number of atoms and its repeat, at the crystal's composition. r²SCAN relaxed the lowest candidates, and this is the lowest of those that ended soundly, or the simplest that ties with it."}, "in_the_perfect_crystal": [{"defect": "Si on a site", "searched": {"PET-MAD": {"starts": 5, "forms": 1}, "r²SCAN": {"forms": 1}}, "forms": [{"form": "A", "Si": {"neighbours_A": {"Mo": [2.73, 2.74, 2.74, 2.74, 2.74, 2.74, 2.74, 2.74, 3.11, 3.11, 3.11, 3.11, 3.11, 3.11]}, "next_atom_beyond_those_A": 4.46, "Voronoi_volume_A3": 15.6, "from_the_nearest_Mo_site_A": 0.0, "Bader_charge_e": -0.56}, "over_the_lowest_form_eV": {"r²SCAN": 0.0}}], "lowest_form_over_the_lowest_state_of_Si_here_eV": {"r²SCAN": 0.0, "PBEsol": 0.0, "RPBE": 0.0}}, {"defect": "Si in place of Mo, with one Mo vacancy", "searched": {"PET-MAD": {"starts": 25, "forms": 6, "paths": 15}, "r²SCAN": {"forms": 2, "paths": 2}}, "forms": [{"form": "A", "Si": {"neighbours_A": {"Mo": [2.7, 2.7, 2.7, 2.76, 2.76, 2.76, 2.83, 3.02, 3.02, 3.02, 3.18, 3.18, 3.18]}, "next_atom_beyond_those_A": 4.35, "Voronoi_volume_A3": 17.2, "from_the_nearest_Mo_site_A": 0.11, "Bader_charge_e": -0.55}, "emptiest_Mo_site_before_it_was_emptied": {"neighbours_A": {"Mo": [2.73, 2.73, 2.73, 2.73, 2.73, 2.73, 2.73, 2.73, 3.15, 3.15, 3.15, 3.15, 3.15, 3.15]}, "next_atom_beyond_those_A": 4.46, "Voronoi_volume_A3": 15.6}, "nearest_atom_to_that_site_now_A": 2.62, "Si_to_that_A": 2.62, "over_the_lowest_form_eV": {"r²SCAN": 0.0}}, {"form": "B", "Si": {"neighbours_A": {"Mo": [2.72, 2.72, 2.72, 2.72, 2.74, 2.74, 2.74, 2.74, 3.1, 3.1, 3.1, 3.1, 3.13]}, "next_atom_beyond_those_A": 4.42, "Voronoi_volume_A3": 15.8, "from_the_nearest_Mo_site_A": 0.01, "Bader_charge_e": -0.62}, "emptiest_Mo_site_before_it_was_emptied": {"neighbours_A": {"Mo": [2.73, 2.73, 2.73, 2.73, 2.73, 2.73, 2.73, 2.73, 3.15, 3.15, 3.15, 3.15, 3.15, 3.15]}, "next_atom_beyond_those_A": 4.46, "Voronoi_volume_A3": 15.6}, "nearest_atom_to_that_site_now_A": 2.71, "Si_to_that_A": 3.14, "over_the_lowest_form_eV": {"r²SCAN": 0.19}}], "lowest_form_over_the_lowest_state_of_Si_here_eV": {"r²SCAN": 2.87, "PBEsol": 2.83, "RPBE": 2.6}, "main_hops": [{"hop": 1, "between_forms": ["A", "A"], "atoms_that_move_A": [["Si", 2.51]], "Si_at_the_top": {"neighbours_A": {"Mo": [2.61, 2.61, 2.61, 2.61, 2.61, 2.61]}, "next_atom_beyond_those_A": 3.41, "Voronoi_volume_A3": 18.9, "Bader_charge_e": -0.37}, "top_over_its_two_ends_eV": {"r²SCAN": [0.58, 0.58]}, "top_over_the_lowest_form_eV": {"r²SCAN": 0.58}}, {"hop": 2, "between_forms": ["A", "B"], "atoms_that_move_A": [["Mo", 2.66]], "Mo_at_the_top": {"neighbours_A": {"Mo": [2.62, 2.62, 2.69, 2.72, 2.72], "Si": [2.66]}, "next_atom_beyond_those_A": 3.2, "Voronoi_volume_A3": 19.2, "Bader_charge_e": 0.17}, "top_over_its_two_ends_eV": {"r²SCAN": [1.37, 1.17]}, "top_over_the_lowest_form_eV": {"r²SCAN": 1.37}}], "lowest_route_in_any_direction": {"hops_in_a_repeat": 5, "repeat_A": 2.74, "highest_hop": 2, "migration_barrier_eV": {"r²SCAN": 1.37, "PBEsol": 1.24, "RPBE": 1.19}}}, {"defect": "Si as an interstitial, or on a site beside an interstitial Mo atom", "not_calculated": "The learned potential put this defect's forms, and any routes that it found, over 1 eV above another's."}], "at_the_boundary": [{"defect": "Si on a site", "searched": {"PET-MAD": {"starts": 23, "forms": 7}, "r²SCAN": {"forms": 1}}, "forms": [{"form": "A", "Si": {"height_A": 0.67, "neighbours_A": {"Mo": [2.47, 2.5, 2.63, 2.67, 2.72, 2.72, 2.83, 2.89, 2.91, 3.02, 3.19, 3.2]}, "next_atom_beyond_those_A": 4.18, "Voronoi_volume_A3": 15.0, "from_the_nearest_Mo_site_A": 0.06, "Bader_charge_e": -0.66}, "over_the_lowest_form_eV": {"r²SCAN": 0.0}}], "lowest_form_over_the_lowest_state_of_Si_here_eV": {"r²SCAN": 0.0, "PBEsol": 0.0, "RPBE": 0.0}}, {"defect": "Si in place of Mo, with one Mo vacancy", "searched": {"PET-MAD": {"starts": 281, "forms": 260, "paths": 463}, "r²SCAN": {"forms": 21, "paths": 19, "further_tops_looked_at": 7}}, "forms": [{"form": "A", "Si": {"height_A": 0.7, "neighbours_A": {"Mo": [2.43, 2.46, 2.62, 2.64, 2.76, 2.77, 2.82, 2.91, 3.05]}, "next_atom_beyond_those_A": 3.06, "Voronoi_volume_A3": 15.6, "from_the_nearest_Mo_site_A": 0.08, "Bader_charge_e": -0.64}, "emptiest_Mo_site_before_it_was_emptied": {"height_A": 0.62, "neighbours_A": {"Mo": [2.49, 2.53, 2.67, 2.68, 2.73, 2.73, 2.86, 2.99, 3.01, 3.09, 3.14, 3.23]}, "next_atom_beyond_those_A": 4.17, "Voronoi_volume_A3": 15.5}, "nearest_atom_to_that_site_now_A": 2.12, "Si_to_that_A": 2.73, "over_the_lowest_form_eV": {"r²SCAN": 0.0}}, {"form": "B", "Si": {"height_A": 0.71, "neighbours_A": {"Mo": [2.43, 2.48, 2.57, 2.65, 2.67, 2.68, 2.83, 2.9, 2.94, 2.98, 3.14]}, "next_atom_beyond_those_A": 4.08, "Voronoi_volume_A3": 14.6, "from_the_nearest_Mo_site_A": 0.18, "Bader_charge_e": -0.69}, "emptiest_Mo_site_before_it_was_emptied": {"height_A": 1.72, "neighbours_A": {"Mo": [2.49, 2.66, 2.69, 2.73, 2.73, 2.73, 2.87, 3.01, 3.09, 3.14, 3.17]}, "next_atom_beyond_those_A": 3.35, "Voronoi_volume_A3": 16.4}, "nearest_atom_to_that_site_now_A": 2.0, "Si_to_that_A": 3.29, "over_the_lowest_form_eV": {"r²SCAN": 0.11}}, {"form": "C", "Si": {"height_A": 0.68, "neighbours_A": {"Mo": [2.43, 2.48, 2.56, 2.64, 2.8, 2.81, 2.86, 2.91, 2.96, 3.04]}, "next_atom_beyond_those_A": 3.35, "Voronoi_volume_A3": 15.7, "from_the_nearest_Mo_site_A": 0.18, "Bader_charge_e": -0.63}, "emptiest_Mo_site_before_it_was_emptied": {"height_A": 0.62, "neighbours_A": {"Mo": [2.49, 2.53, 2.67, 2.68, 2.73, 2.73, 2.86, 2.99, 3.01, 3.09, 3.14, 3.23]}, "next_atom_beyond_those_A": 4.17, "Voronoi_volume_A3": 15.5}, "nearest_atom_to_that_site_now_A": 2.22, "Si_to_that_A": 2.57, "over_the_lowest_form_eV": {"r²SCAN": 0.16}}, {"form": "D", "Si": {"height_A": 0.64, "neighbours_A": {"Mo": [2.49, 2.52, 2.61, 2.65, 2.71, 2.73, 2.74, 2.89, 2.91, 3.06, 3.07, 3.09]}, "next_atom_beyond_those_A": 4.19, "Voronoi_volume_A3": 14.7, "from_the_nearest_Mo_site_A": 0.06, "Bader_charge_e": -0.64}, "emptiest_Mo_site_before_it_was_emptied": {"height_A": 1.72, "neighbours_A": {"Mo": [2.49, 2.66, 2.69, 2.73, 2.73, 2.73, 2.87, 3.01, 3.09, 3.14, 3.17]}, "next_atom_beyond_those_A": 3.35, "Voronoi_volume_A3": 16.4}, "nearest_atom_to_that_site_now_A": 2.01, "Si_to_that_A": 5.16, "over_the_lowest_form_eV": {"r²SCAN": 0.41}}, {"form": "E", "Si": {"height_A": 0.63, "neighbours_A": {"Mo": [2.5, 2.52, 2.61, 2.69, 2.69, 2.71, 2.72, 2.91, 2.91, 3.01, 3.03, 3.09]}, "next_atom_beyond_those_A": 4.18, "Voronoi_volume_A3": 14.6, "from_the_nearest_Mo_site_A": 0.1, "Bader_charge_e": -0.66}, "emptiest_Mo_site_before_it_was_emptied": {"height_A": 1.72, "neighbours_A": {"Mo": [2.49, 2.66, 2.69, 2.73, 2.73, 2.73, 2.87, 3.01, 3.09, 3.14, 3.17]}, "next_atom_beyond_those_A": 3.35, "Voronoi_volume_A3": 16.4}, "nearest_atom_to_that_site_now_A": 1.97, "Si_to_that_A": 4.16, "over_the_lowest_form_eV": {"r²SCAN": 0.43}}, {"form": "F", "Si": {"height_A": 2.49, "neighbours_A": {"Mo": [2.49, 2.55, 2.62, 2.63, 2.68, 2.7, 2.79, 2.9, 2.93, 2.98]}, "next_atom_beyond_those_A": 3.23, "Voronoi_volume_A3": 15.2, "from_the_nearest_Mo_site_A": 0.17, "Bader_charge_e": -0.61}, "emptiest_Mo_site_before_it_was_emptied": {"height_A": 0.62, "neighbours_A": {"Mo": [2.49, 2.53, 2.67, 2.68, 2.73, 2.73, 2.86, 2.99, 3.01, 3.09, 3.14, 3.23]}, "next_atom_beyond_those_A": 4.17, "Voronoi_volume_A3": 15.5}, "nearest_atom_to_that_site_now_A": 2.2, "Si_to_that_A": 3.23, "over_the_lowest_form_eV": {"r²SCAN": 0.51}}, {"form": "G", "Si": {"height_A": 2.21, "neighbours_A": {"Mo": [2.67, 2.71, 2.71, 2.71, 2.78, 2.78, 2.85, 2.96, 3.09, 3.11, 3.14, 3.22]}, "next_atom_beyond_those_A": 3.79, "Voronoi_volume_A3": 17.7, "from_the_nearest_Mo_site_A": 0.14, "Bader_charge_e": -0.57}, "emptiest_Mo_site_before_it_was_emptied": {"height_A": 0.62, "neighbours_A": {"Mo": [2.49, 2.53, 2.67, 2.68, 2.73, 2.73, 2.86, 2.99, 3.01, 3.09, 3.14, 3.23]}, "next_atom_beyond_those_A": 4.17, "Voronoi_volume_A3": 15.5}, "nearest_atom_to_that_site_now_A": 2.21, "Si_to_that_A": 2.4, "over_the_lowest_form_eV": {"r²SCAN": 0.84}}, {"form": "H", "Si": {"height_A": 0.43, "neighbours_A": {"Mo": [2.66, 2.66, 2.67, 2.72, 2.75, 2.79, 2.87, 3.03, 3.06, 3.1, 3.18]}, "next_atom_beyond_those_A": 3.93, "Voronoi_volume_A3": 18.5, "from_the_nearest_Mo_site_A": 0.25, "Bader_charge_e": -0.59}, "emptiest_Mo_site_before_it_was_emptied": {"height_A": 1.72, "neighbours_A": {"Mo": [2.49, 2.66, 2.69, 2.73, 2.73, 2.73, 2.87, 3.01, 3.09, 3.14, 3.17]}, "next_atom_beyond_those_A": 3.35, "Voronoi_volume_A3": 16.4}, "nearest_atom_to_that_site_now_A": 2.26, "Si_to_that_A": 2.26, "over_the_lowest_form_eV": {"r²SCAN": 0.9}}, {"form": "I", "Si": {"height_A": 1.66, "neighbours_A": {"Mo": [2.68, 2.68, 2.69, 2.71, 2.73, 2.77, 2.94, 2.96, 2.98, 3.24]}, "next_atom_beyond_those_A": 3.48, "Voronoi_volume_A3": 18.4, "from_the_nearest_Mo_site_A": 0.11, "Bader_charge_e": -0.59}, "emptiest_Mo_site_before_it_was_emptied": {"height_A": 0.62, "neighbours_A": {"Mo": [2.49, 2.53, 2.67, 2.68, 2.73, 2.73, 2.86, 2.99, 3.01, 3.09, 3.14, 3.23]}, "next_atom_beyond_those_A": 4.17, "Voronoi_volume_A3": 15.5}, "nearest_atom_to_that_site_now_A": 2.26, "Si_to_that_A": 2.43, "over_the_lowest_form_eV": {"r²SCAN": 0.94}}], "lowest_form_over_the_lowest_state_of_Si_here_eV": {"r²SCAN": 1.52, "PBEsol": 1.52, "RPBE": 1.4}, "main_hops": [{"hop": 1, "between_forms": ["A", "C"], "atoms_that_move_A": [["Si", 2.57]], "Si_at_the_top": {"height_A": 0.61, "neighbours_A": {"Mo": [2.43, 2.47, 2.53, 2.59, 2.61, 2.81, 2.97, 3.04]}, "next_atom_beyond_those_A": 3.51, "Voronoi_volume_A3": 16.7, "Bader_charge_e": -0.62}, "top_over_its_two_ends_eV": {"r²SCAN": [0.48, 0.32]}, "top_over_the_lowest_form_eV": {"r²SCAN": 0.48}}, {"hop": 2, "between_forms": ["one that isn't listed", "one that isn't listed"], "atoms_that_move_A": [["Mo", 2.35]], "Mo_at_the_top": {"height_A": 1.63, "neighbours_A": {"Mo": [2.51, 2.54, 2.67, 2.74, 2.86, 3.03, 3.05, 3.06, 3.14]}, "next_atom_beyond_those_A": 3.34, "Voronoi_volume_A3": 18.6, "Bader_charge_e": 0.06}, "top_over_the_lowest_form_eV": {"r²SCAN": 1.02}}, {"hop": 3, "between_forms": ["E", "one that isn't listed"], "atoms_that_move_A": [["Mo", 2.61]], "Mo_at_the_top": {"height_A": 1.74, "neighbours_A": {"Mo": [2.49, 2.58, 2.58, 2.64, 2.66]}, "next_atom_beyond_those_A": 2.97, "Voronoi_volume_A3": 18.5, "Bader_charge_e": 0.0}, "top_over_the_lowest_form_eV": {"r²SCAN": 1.07}}, {"hop": 4, "between_forms": ["E", "D"], "atoms_that_move_A": [["Mo", 2.64]], "Mo_at_the_top": {"height_A": 1.74, "neighbours_A": {"Mo": [2.49, 2.55, 2.62, 2.64, 2.65, 2.93]}, "next_atom_beyond_those_A": 3.25, "Voronoi_volume_A3": 18.4, "Bader_charge_e": -0.02}, "top_over_its_two_ends_eV": {"r²SCAN": [0.67, 0.69]}, "top_over_the_lowest_form_eV": {"r²SCAN": 1.09}}, {"hop": 5, "between_forms": ["H", "I"], "atoms_that_move_A": [["Si", 2.2]], "Si_at_the_top": {"height_A": 0.54, "neighbours_A": {"Mo": [2.67, 2.68, 2.72, 2.82, 2.86, 2.93, 3.17, 3.23, 3.25]}, "next_atom_beyond_those_A": 3.44, "Voronoi_volume_A3": 19.8, "Bader_charge_e": -0.45}, "top_over_its_two_ends_eV": {"r²SCAN": [0.5, 0.45]}, "top_over_the_lowest_form_eV": {"r²SCAN": 1.4}}, {"hop": 6, "between_forms": ["I", "one that isn't listed"], "atoms_that_move_A": [["Mo", 2.4]], "Mo_at_the_top": {"height_A": 0.42, "neighbours_A": {"Si": [2.52], "Mo": [2.55, 2.63, 2.65, 2.67, 2.75]}, "next_atom_beyond_those_A": 3.19, "Voronoi_volume_A3": 18.4, "Bader_charge_e": -0.0}, "top_over_the_lowest_form_eV": {"r²SCAN": 1.45}}, {"hop": 7, "between_forms": ["F", "G"], "atoms_that_move_A": [["Mo", 2.35]], "Mo_at_the_top": {"height_A": 0.68, "neighbours_A": {"Mo": [2.53, 2.53, 2.58, 2.82, 2.82, 2.96], "Si": [2.56]}, "next_atom_beyond_those_A": 3.25, "Voronoi_volume_A3": 17.8, "Bader_charge_e": -0.08}, "top_over_its_two_ends_eV": {"r²SCAN": [1.02, 0.68]}, "top_over_the_lowest_form_eV": {"r²SCAN": 1.52}}], "lowest_route_along_[-111]": {"hops_in_a_repeat": 7, "repeat_A": {"[-111]": 2.73, "[2-57]": 0.0}, "highest_hop": 4, "migration_barrier_eV": {"r²SCAN": 1.09, "PBEsol": 1.03, "RPBE": 1.0}}, "lowest_route_along_[2-57]": {"hops_in_a_repeat": 34, "repeat_A": {"[-111]": 6.37, "[2-57]": 9.28}, "highest_hop": 7, "migration_barrier_eV": {"r²SCAN": 1.52, "PBEsol": 1.46, "RPBE": 1.39}}}, {"defect": "Si as an interstitial, or on a site beside an interstitial Mo atom", "searched": {"PET-MAD": {"starts": 192, "forms": 55, "paths": 744}, "r²SCAN": {"forms": 10, "paths": 5, "further_tops_looked_at": 5}}, "forms": [{"form": "A", "Si": {"height_A": 0.58, "neighbours_A": {"Mo": [2.3, 2.37, 2.42, 2.58, 2.6, 2.62, 2.7, 2.71, 2.93, 3.03]}, "next_atom_beyond_those_A": 3.81, "Voronoi_volume_A3": 13.5, "from_the_nearest_Mo_site_A": 1.68, "Bader_charge_e": -0.4}, "over_the_lowest_form_eV": {"r²SCAN": 0.0}}, {"form": "B", "Si": {"height_A": 1.21, "neighbours_A": {"Mo": [2.65, 2.66, 2.68, 2.69, 2.7, 2.81, 2.87, 2.9, 2.96, 2.97, 3.07, 3.32, 3.38]}, "next_atom_beyond_those_A": 3.71, "Voronoi_volume_A3": 16.6, "from_the_nearest_Mo_site_A": 0.36, "Bader_charge_e": -0.46}, "Mo_atom_farthest_off_a_site": {"height_A": 0.42, "neighbours_A": {"Mo": [2.33, 2.41, 2.56, 2.59, 2.66, 2.69, 2.78], "Si": [2.65]}, "next_atom_beyond_those_A": 3.04, "Voronoi_volume_A3": 14.4, "from_the_nearest_Mo_site_A": 1.61}, "Si_to_that_A": 2.65, "host_atoms_well_off_their_sites": 1, "over_the_lowest_form_eV": {"r²SCAN": 1.79}}, {"form": "C", "Si": {"height_A": 0.05, "neighbours_A": {"Mo": [2.55, 2.56, 2.59, 2.66, 2.68, 2.7, 2.72, 2.89, 2.98]}, "next_atom_beyond_those_A": 3.29, "Voronoi_volume_A3": 16.7, "from_the_nearest_Mo_site_A": 1.11, "Bader_charge_e": -0.47}, "Mo_atom_farthest_off_a_site": {"height_A": 0.33, "neighbours_A": {"Mo": [2.29, 2.46, 2.59, 2.65, 2.65, 2.65, 2.88], "Si": [2.56]}, "next_atom_beyond_those_A": 3.04, "Voronoi_volume_A3": 14.5, "from_the_nearest_Mo_site_A": 1.5}, "Si_to_that_A": 2.56, "host_atoms_well_off_their_sites": 1, "over_the_lowest_form_eV": {"r²SCAN": 2.11}}], "lowest_form_over_the_lowest_state_of_Si_here_eV": {"r²SCAN": 0.99, "PBEsol": 1.08, "RPBE": 0.94}, "main_hops": [{"hop": 1, "between_forms": ["A", "A"], "atoms_that_move_A": [["Si", 2.73]], "Si_at_the_top": {"height_A": 0.6, "neighbours_A": {"Mo": [2.27, 2.29, 2.42, 2.44, 2.55, 2.71, 2.81]}, "next_atom_beyond_those_A": 3.11, "Voronoi_volume_A3": 14.1, "Bader_charge_e": -0.28}, "top_over_its_two_ends_eV": {"r²SCAN": [0.8, 0.8]}, "top_over_the_lowest_form_eV": {"r²SCAN": 0.8}}, {"hop": 2, "between_forms": ["C", "B"], "atoms_that_move_A": [["Si", 1.43]], "Si_at_the_top": {"height_A": 0.4, "neighbours_A": {"Mo": [2.5, 2.56, 2.65, 2.65, 2.82, 2.84, 2.96, 3.01, 3.11]}, "next_atom_beyond_those_A": 3.2, "Voronoi_volume_A3": 17.2, "Bader_charge_e": -0.4}, "top_over_its_two_ends_eV": {"r²SCAN": [0.08, 0.39]}, "top_over_the_lowest_form_eV": {"r²SCAN": 2.18}}, {"hop": 3, "between_forms": ["A", "C"], "atoms_that_move_A": [["Mo", 2.84], ["Mo", 1.7]], "Mo_at_the_top": {"height_A": 1.63, "neighbours_A": {"Mo": [2.27, 2.48, 2.57, 2.58, 2.61]}, "next_atom_beyond_those_A": 2.98, "Voronoi_volume_A3": 16.0, "Bader_charge_e": 0.03}, "top_over_its_two_ends_eV": {"r²SCAN": [2.72, 0.61]}, "top_over_the_lowest_form_eV": {"r²SCAN": 2.72}}], "lowest_route_along_[-111]": {"hops_in_a_repeat": 1, "repeat_A": {"[-111]": 2.73, "[2-57]": 0.0}, "highest_hop": 1, "migration_barrier_eV": {"r²SCAN": 0.8, "PBEsol": 0.75, "RPBE": 0.7}}, "lowest_route_along_[2-57]": {"hops_in_a_repeat": 14, "repeat_A": {"[-111]": 0.91, "[2-57]": 9.28}, "highest_hop": 3, "migration_barrier_eV": {"r²SCAN": 2.72, "PBEsol": 2.55, "RPBE": 2.49}}}], "result": {"in the perfect crystal": {"carried_in_r²SCAN_by": "Si in place of Mo, with one Mo vacancy", "activation_energy_eV": {"r²SCAN": 4.24, "PBEsol": 4.07, "RPBE": 3.79}}, "along [-111]": {"carried_in_r²SCAN_by": "Si as an interstitial, or on a site beside an interstitial Mo atom", "activation_energy_eV": {"r²SCAN": 1.8, "PBEsol": 1.82, "RPBE": 1.64}}, "along [2-57]": {"carried_in_r²SCAN_by": "Si in place of Mo, with one Mo vacancy", "activation_energy_eV": {"r²SCAN": 3.04, "PBEsol": 2.98, "RPBE": 2.79}}, "segregation_energy_eV_negative_if_bound": {"r²SCAN": -0.76, "PBEsol": -0.69, "RPBE": -0.7}, "easiest_top_over_the_lowest_state_in_the_perfect_crystal_eV": {"r²SCAN": 1.03, "PBEsol": 1.13, "RPBE": 0.94}, "easiest_direction_less_the_perfect_crystal_eV": {"r²SCAN": -2.44, "PBEsol": -2.25, "RPBE": -2.15}, "agreement": "The methods agree on the sign. In r²SCAN, PBEsol and RPBE the activation energy is lower along the boundary. They span 0.29 eV, or 12% of the largest.", "with_the_segregation_energy_counted": {"about": "That difference plus the segregation energy is the change in the activation energy of the flux of Si, while it's dilute and in equilibrium with the perfect crystal. A strongly bound one soon fills its sites, and then gains less.", "easiest_direction_less_the_perfect_crystal_eV": {"r²SCAN": -3.2, "PBEsol": -2.94, "RPBE": -2.85}, "agreement": "The methods agree on the sign. In r²SCAN, PBEsol and RPBE that flux has a lower activation energy along the boundary. They span 0.35 eV, or 11% of the largest."}, "log10_rates": {"about": "The common logarithm of (kT/h) exp(−E/kT), per second, with that activation energy as E. The prefactor is assumed, and entropies and correlation are left out, so it may be off by a few powers of ten.", "at_100_C": {"easiest direction": {"r²SCAN": -11.4, "PBEsol": -11.7, "RPBE": -9.3, "spread": 2.4}, "perfect crystal": {"r²SCAN": -44.4, "PBEsol": -42.1, "RPBE": -38.3, "spread": 6.1}}, "at_400_C": {"easiest direction": {"r²SCAN": -0.3, "PBEsol": -0.5, "RPBE": 0.9, "spread": 1.4}, "perfect crystal": {"r²SCAN": -18.6, "PBEsol": -17.3, "RPBE": -15.2, "spread": 3.4}}}}, "structures": {"of": "Si as an interstitial, or on a site beside an interstitial Mo atom, at the boundary, relaxed in r²SCAN", "cell_A": [[10.9146, 0.0, 0.0], [-4.5478, 9.2756, 0.0], [0.0, 0.0, 25.2111]], "boundary_at_z_A": 12.61, "symbols": "Mo Mo Mo Mo Mo Mo Mo Mo Mo Mo Mo Mo Mo Mo Mo Mo Mo Mo Mo Mo Mo Mo Mo Mo Mo Mo Mo Mo Mo Mo Mo Mo Mo Mo Mo Mo Mo Mo Mo Mo Mo Mo Mo Mo Mo Mo Mo Mo Mo Mo Mo Mo Mo Mo Mo Mo Mo Mo Mo Mo Mo Mo Mo Mo Mo Mo Mo Mo Mo Mo Mo Mo Mo Mo Mo Mo Mo Mo Mo Mo Mo Mo Mo Mo Mo Mo Mo Mo Mo Mo Mo Mo Mo Mo Mo Mo Mo Mo Mo Mo Mo Mo Mo Mo Mo Mo Mo Mo Mo Mo Mo Mo Mo Mo Mo Mo Mo Mo Mo Mo Mo Mo Mo Mo Mo Mo Mo Mo Mo Mo Mo Mo Mo Mo Mo Mo Mo Mo Mo Mo Mo Mo Mo Mo Mo Mo Mo Mo Mo Mo Mo Mo Mo Mo Mo Mo Mo Mo Mo Mo Si", "lowest_form_A": [[1.45, 1.66, 0.62], [0.68, 4.21, 0.9], [2.59, 6.84, 1.72], [2.14, 2.2, 23.5], [1.14, 8.85, 24.31], [1.9, 6.3, 24.59], [4.18, 1.66, 0.62], [3.41, 4.21, 0.9], [5.32, 6.84, 1.72], [4.87, 2.2, 23.5], [3.86, 8.85, 24.31], [4.63, 6.3, 24.59], [6.9, 1.66, 0.62], [6.14, 4.21, 0.9], [8.05, 6.84, 1.72], [7.6, 2.2, 23.5], [6.59, 8.85, 24.31], [7.36, 6.3, 24.59], [9.63, 1.66, 0.62], [8.87, 4.21, 0.9], [10.78, 6.84, 1.72], [10.32, 2.2, 23.5], [9.32, 8.85, 24.31], [10.09, 6.3, 24.59], [1.56, 9.23, 2.31], [2.45, 2.5, 2.93], [1.59, 4.95, 3.44], [3.39, 7.45, 4.14], [1.56, 0.67, 4.74], [0.63, 3.17, 5.35], [2.48, 5.65, 5.95], [1.56, 8.14, 6.6], [2.48, 1.36, 7.17], [1.55, 3.86, 7.81], [0.65, 6.34, 8.44], [2.46, 8.85, 9.1], [0.65, 2.05, 9.6], [2.48, 4.57, 10.31], [1.47, 6.98, 10.89], [2.33, 0.14, 11.17], [2.2, 7.67, 13.22], [2.98, 5.13, 13.45], [1.05, 2.52, 14.4], [2.06, 0.07, 15.18], [1.18, 6.81, 15.53], [2.01, 4.39, 16.09], [0.23, 1.86, 16.83], [2.08, 8.62, 17.4], [2.98, 6.13, 18.0], [1.12, 3.64, 18.6], [2.07, 1.1, 19.28], [1.13, 7.88, 19.86], [2.04, 5.38, 20.46], [2.96, 2.87, 21.08], [1.16, 0.36, 21.77], [2.92, 7.17, 22.28], [1.11, 4.62, 22.89], [4.29, 9.23, 2.32], [5.18, 2.5, 2.93], [4.32, 4.95, 3.44], [6.12, 7.44, 4.14], [4.3, 0.67, 4.75], [3.37, 3.17, 5.35], [5.2, 5.64, 5.95], [4.27, 8.15, 6.61], [5.22, 1.36, 7.19], [4.28, 3.86, 7.81], [3.37, 6.35, 8.44], [5.16, 8.84, 9.1], [3.4, 2.06, 9.57], [5.19, 4.58, 10.3], [4.19, 6.99, 10.91], [5.22, 0.29, 11.52], [4.43, 2.81, 11.98], [4.95, 7.66, 13.22], [5.73, 5.14, 13.42], [3.85, 2.7, 14.54], [4.87, 0.11, 15.02], [3.91, 6.83, 15.55], [4.79, 4.42, 16.14], [2.98, 1.87, 16.89], [4.79, 8.62, 17.4], [5.72, 6.12, 18.0], [3.86, 3.64, 18.62], [4.81, 1.1, 19.28], [3.86, 7.89, 19.86], [4.77, 5.38, 20.46], [5.69, 2.87, 21.07], [3.89, 0.36, 21.77], [5.65, 7.17, 22.28], [3.84, 4.62, 22.89], [7.02, 9.23, 2.31], [7.91, 2.5, 2.93], [7.05, 4.95, 3.44], [8.85, 7.44, 4.14], [7.02, 0.67, 4.75], [6.09, 3.17, 5.36], [7.94, 5.64, 5.95], [6.99, 8.14, 6.58], [7.94, 1.36, 7.2], [7.0, 3.86, 7.82], [6.08, 6.34, 8.43], [7.86, 8.8, 8.96], [6.13, 2.05, 9.62], [7.93, 4.57, 10.29], [6.91, 6.95, 10.9], [7.91, 0.35, 11.62], [7.15, 2.88, 12.0], [7.67, 7.76, 13.21], [8.44, 5.16, 13.42], [6.53, 2.55, 14.39], [7.56, 0.1, 14.95], [6.65, 6.82, 15.55], [7.5, 4.37, 16.07], [5.72, 1.87, 16.83], [7.51, 8.6, 17.45], [8.45, 6.11, 18.0], [6.6, 3.63, 18.6], [7.53, 1.1, 19.27], [6.58, 7.88, 19.86], [7.51, 5.38, 20.46], [8.42, 2.87, 21.07], [6.62, 0.36, 21.77], [8.38, 7.17, 22.28], [6.57, 4.62, 22.89], [9.75, 9.23, 2.31], [10.64, 2.5, 2.93], [9.78, 4.95, 3.44], [11.58, 7.44, 4.14], [9.74, 0.67, 4.75], [8.82, 3.17, 5.36], [10.67, 5.65, 5.95], [9.75, 8.14, 6.58], [10.65, 1.37, 7.18], [9.73, 3.86, 7.81], [8.83, 6.33, 8.42], [10.66, 8.83, 9.04], [8.84, 2.06, 9.63], [10.68, 4.56, 10.29], [9.66, 6.93, 10.87], [10.59, 0.32, 11.56], [9.9, 2.88, 12.0], [10.35, 7.71, 13.2], [11.16, 5.14, 13.43], [9.25, 2.52, 14.36], [10.27, 0.09, 14.97], [9.38, 6.8, 15.55], [10.22, 4.36, 16.07], [8.43, 1.86, 16.8], [10.28, 8.61, 17.43], [11.17, 6.12, 18.0], [9.32, 3.63, 18.59], [10.25, 1.11, 19.27], [9.32, 7.88, 19.86], [10.23, 5.38, 20.46], [11.14, 2.87, 21.07], [9.35, 0.36, 21.77], [11.11, 7.17, 22.28], [9.3, 4.62, 22.89], [1.72, 2.83, 12.02], [3.16, 0.88, 13.19]], "top_of_the_easiest_route_A": [[1.45, 1.66, 0.62], [0.68, 4.21, 0.9], [2.59, 6.84, 1.72], [2.14, 2.2, 23.5], [1.14, 8.85, 24.31], [1.9, 6.3, 24.59], [4.18, 1.66, 0.62], [3.41, 4.21, 0.9], [5.32, 6.84, 1.72], [4.87, 2.2, 23.5], [3.86, 8.85, 24.31], [4.63, 6.3, 24.59], [6.9, 1.66, 0.62], [6.14, 4.21, 0.9], [8.05, 6.84, 1.72], [7.6, 2.2, 23.5], [6.59, 8.85, 24.31], [7.36, 6.3, 24.59], [9.63, 1.66, 0.62], [8.87, 4.21, 0.9], [10.78, 6.84, 1.72], [10.32, 2.2, 23.5], [9.32, 8.85, 24.31], [10.09, 6.3, 24.59], [1.57, 9.23, 2.31], [2.46, 2.51, 2.93], [1.6, 4.96, 3.44], [3.4, 7.46, 4.14], [1.57, 0.69, 4.75], [0.65, 3.19, 5.35], [2.5, 5.67, 5.94], [1.58, 8.16, 6.58], [2.49, 1.39, 7.18], [1.57, 3.88, 7.81], [0.66, 6.36, 8.41], [2.53, 8.85, 9.01], [0.68, 2.08, 9.64], [2.51, 4.6, 10.27], [1.51, 6.96, 10.87], [2.46, 0.35, 11.57], [2.15, 7.74, 13.22], [2.92, 5.17, 13.45], [1.01, 2.51, 14.36], [2.09, 0.1, 14.95], [1.17, 6.77, 15.57], [1.98, 4.37, 16.11], [0.22, 1.83, 16.79], [2.09, 8.58, 17.47], [2.97, 6.1, 18.01], [1.11, 3.61, 18.6], [2.04, 1.09, 19.28], [1.12, 7.86, 19.88], [2.03, 5.37, 20.46], [2.95, 2.86, 21.07], [1.15, 0.35, 21.77], [2.92, 7.16, 22.29], [1.11, 4.61, 22.9], [4.3, 9.23, 2.31], [5.19, 2.5, 2.93], [4.33, 4.96, 3.44], [6.13, 7.46, 4.14], [4.3, 0.69, 4.74], [3.38, 3.19, 5.35], [5.23, 5.67, 5.95], [4.31, 8.16, 6.59], [5.23, 1.38, 7.17], [4.3, 3.89, 7.8], [3.4, 6.37, 8.42], [5.2, 8.88, 9.11], [3.41, 2.08, 9.6], [5.23, 4.63, 10.26], [4.21, 7.02, 10.89], [5.28, 0.18, 11.12], [4.42, 2.94, 11.97], [4.91, 7.65, 13.22], [5.68, 5.1, 13.45], [3.7, 2.66, 14.48], [4.8, -0.02, 15.32], [3.89, 6.8, 15.54], [4.74, 4.38, 16.11], [2.93, 1.84, 16.85], [4.78, 8.6, 17.4], [5.7, 6.1, 18.0], [3.84, 3.62, 18.61], [4.78, 1.09, 19.3], [3.85, 7.87, 19.87], [4.76, 5.37, 20.46], [5.68, 2.86, 21.08], [3.88, 0.35, 21.78], [5.65, 7.16, 22.28], [3.84, 4.61, 22.9], [7.02, 9.24, 2.31], [7.92, 2.5, 2.93], [7.06, 4.96, 3.44], [8.86, 7.46, 4.14], [7.04, 0.68, 4.74], [6.11, 3.19, 5.35], [7.95, 5.66, 5.95], [7.02, 8.17, 6.61], [7.97, 1.38, 7.18], [7.03, 3.89, 7.8], [6.12, 6.38, 8.44], [7.91, 8.87, 9.11], [6.16, 2.11, 9.57], [7.94, 4.6, 10.3], [6.94, 7.02, 10.9], [7.96, 0.36, 11.6], [7.14, 2.85, 11.99], [7.66, 7.64, 13.22], [8.41, 5.1, 13.45], [6.47, 2.49, 14.4], [7.54, 0.07, 15.0], [6.63, 6.8, 15.54], [7.47, 4.34, 16.07], [5.69, 1.87, 16.87], [7.5, 8.6, 17.39], [8.42, 6.09, 18.0], [6.58, 3.62, 18.61], [7.52, 1.09, 19.28], [6.57, 7.87, 19.85], [7.49, 5.36, 20.46], [8.41, 2.86, 21.07], [6.61, 0.35, 21.78], [8.37, 7.16, 22.28], [6.56, 4.61, 22.9], [9.75, 9.23, 2.31], [10.64, 2.51, 2.93], [9.78, 4.96, 3.44], [11.59, 7.46, 4.13], [9.76, 0.68, 4.75], [8.84, 3.19, 5.35], [10.68, 5.66, 5.94], [9.74, 8.16, 6.58], [10.69, 1.38, 7.2], [9.75, 3.88, 7.82], [8.84, 6.36, 8.42], [10.62, 8.83, 8.96], [8.88, 2.07, 9.63], [10.67, 4.6, 10.28], [9.66, 7.0, 10.88], [10.65, 0.38, 11.65], [9.88, 2.92, 11.99], [10.38, 7.67, 13.21], [11.14, 5.13, 13.45], [9.21, 2.49, 14.35], [10.26, 0.07, 14.95], [9.35, 6.78, 15.57], [10.19, 4.34, 16.08], [8.41, 1.83, 16.81], [10.2, 8.57, 17.51], [11.15, 6.09, 18.02], [9.3, 3.6, 18.59], [10.24, 1.08, 19.26], [9.29, 7.87, 19.87], [10.22, 5.36, 20.46], [11.13, 2.86, 21.07], [9.34, 0.35, 21.77], [11.1, 7.16, 22.29], [9.29, 4.61, 22.9], [1.71, 2.91, 12.0], [4.69, 0.85, 13.21]]}, "run_times": ["search for forms and paths on the learned potential PET-MAD, 23 runs (127 to 161 atoms): 2 to 3,195 s each on 8 vCPUs (AMD EPYC, Intel Xeon).", "search for forms and paths on the learned potential PET-MAD, 2 runs (159 to 161 atoms): 1,513 to 5,550 s each on 16 vCPUs (AMD EPYC).", "force constants on the learned potential PET-MAD, from which DFT's optimiser starts, 17 runs (159 to 161 atoms): 44 to 249 s each on 8 vCPUs (AMD EPYC, Intel Xeon).", "r²SCAN relaxations of forms, paths and saddles in the DFT code, 23 runs (159 to 161 atoms): 17 to 215 s each on one H100.", "r²SCAN single point, with a search for lower electronic states, in the DFT code, 28 runs (127 to 161 atoms): 33 to 58 s each on one H100.", "PBEsol stresses of the perfect crystal, for its lattice, in the DFT code (1 atoms): 5 s on 16 vCPUs (AMD EPYC).", "PBEsol single point, with a search for lower electronic states, in the DFT code, 11 runs (127 to 161 atoms): 21 to 27 s each on one H100.", "RPBE stresses of the perfect crystal, for its lattice, in the DFT code (1 atoms): 4 s on 16 vCPUs (AMD EPYC).", "RPBE single point, with a search for lower electronic states, in the DFT code, 11 runs (127 to 161 atoms): 15 to 37 s each on one H100.", "r²SCAN single point, with a search for lower electronic states, in the DFT code (160 atoms): 41 s on one H200.", "PBEsol single point, with a search for lower electronic states, in the DFT code (160 atoms): 30 s on one H200.", "RPBE single point, with a search for lower electronic states, in the DFT code (160 atoms): 20 s on one H200.", "r²SCAN relaxations of forms, paths and saddles in the DFT code, 5 runs (127 to 128 atoms): 366 to 999 s each on 8 vCPUs (AMD EPYC, Intel Xeon).", "r²SCAN single point, with a search for lower electronic states, in the DFT code (128 atoms): 265 s on 16 vCPUs (AMD EPYC).", "PBEsol single point, with a search for lower electronic states, in the DFT code (128 atoms): 143 s on 16 vCPUs (AMD EPYC).", "RPBE single point, with a search for lower electronic states, in the DFT code (128 atoms): 108 s on 16 vCPUs (AMD EPYC)."]}